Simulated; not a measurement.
{"formula": "TaNi6Sn", "space_group": "P4/mmm", "property": "orbital make-up of the electronic states", "method": {"name": "r²SCAN, with Löwdin's projections of the states", "program": "our DFT code", "known_error": "In our tests on 61 crystals, our DFT code and VASP agreed within 0.05 eV on a centre and 1 point on a share nine times in ten, but another choice of orbitals often changes a share by 10 to 60% of itself, and typically moves a centre by 0.1 eV, or by 0.3 for an early metal's d and 0.7 for a metal's p."}, "notes": ["Our DFT code projects the states on free atoms' orbitals, made orthogonal by Löwdin's method, and our own script averages over energy, so counts and shares are approximate.", "A shell's centre is the mean energy of the middle 80% of its filled states, over all its element's atoms, and its marks are the means around their 10% and 90% points. Its count includes its share of the bonds, so a formally empty shell has one too.", "Energies are from the Fermi level, and states are counted down to −12 eV, or −17 for Ta 5d, Sn 5s and Sn 5p. A shell may have gaps between its marks, so its centre is a mean and needn't be a level. Weight in a distant band can pull a mark far out, and the centre too.", "Densities of states are of both spins, and are converged to about 5%, except beside narrow peaks and in dips. Those at the Fermi level are averaged over about 0.1 eV, so beside a steep edge they take in its tail.", "The rest of the states lies in shells that aren't named, such as most elements' outer s, or in no orbital, as between the atoms. Most metals' empty p shells aren't projected on, so their neighbours' counts and shares take in part of that weight.", "These states are calculated without spin–orbit coupling, which would split Sn 5p and Ta 5d."], "structure": {"cell": {"a": 3.665, "c": 7.315}, "sites": [["Ta", "1a", 0, 0, 0], ["Ni", "1c", 0.5, 0.5, 0], ["Ni", "1d", 0.5, 0.5, 0.5], ["Ni", "4i", 0, 0.5, 0.2411], ["Sn", "1b", 0, 0, 0.5]], "relaxed_in": "r²SCAN", "starting_structure": "a guess, made by putting other elements into another crystal's structure, and relaxing or resizing it with learned potentials"}, "values": {"filled_shells": {"Ta 5d": {"electrons_per_atom": 4.1, "centre_eV": -3.89, "lower_mark_eV": -5.7, "upper_mark_eV": -1.7}, "Ni 3d": {"electrons_per_atom": 8.9, "centre_eV": -2.39, "lower_mark_eV": -4.2, "upper_mark_eV": -1.1}, "Sn 5s": {"electrons_per_atom": 1.4, "centre_eV": -8.96, "lower_mark_eV": -11.1, "upper_mark_eV": -3.6}, "Sn 5p": {"electrons_per_atom": 3.1, "centre_eV": -4.78, "lower_mark_eV": -7.5, "upper_mark_eV": -1.6}}, "states_at_the_fermi_level_per_eV_per_atom": 0.51, "mean_states_per_eV_per_atom_in_ranges_from_the_fermi_level": {"−1.5 to 0 eV": 1.01, "−0.3 to 0 eV": 0.29, "0 to 0.3 eV": 0.83, "0 to 1.5 eV": 0.64}, "shares_at_the_fermi_level_percent": {"Ni 3d": 65, "Sn 5p": 15, "Ta 5d": 13, "the rest": 7}, "states_at_the_fermi_level_per_eV_per_atom_of_its_element": {"Ta 5d": 0.55, "Ni 3d": 0.44, "Sn 5s": 0.007, "Sn 5p": 0.6}}, "ground_state": {"method": "r²SCAN", "program": "our DFT code", "energy_above_hull_meV_per_atom": 6, "magnetic_order": "none"}, "notes_on_the_results": {"notes": ["Within 1.5 eV of the Fermi level the density of states, per eV and atom and averaged over about 0.1 eV, is highest (2.35) at −1.30 eV. Within 1.5 eV of the Fermi level it is lowest (0.18) at −0.40 eV."]}, "run_times": {"this_property": ["Our DFT code, r²SCAN single point with density of states (8 atoms, 500 k-points, 2,916-point k-mesh for the density of states): 46 s on 4 vCPUs (AMD EPYC)."]}}